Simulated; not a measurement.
{"formula": "Fr2HgCl2F2", "space_group": "I4/mmm", "property": "relaxed structure and formation energy", "method": {"name": "r²SCAN+rVV10", "program": "dft", "known_error": "On compounds with a large volume per atom in our tests, it missed measured formation enthalpies by 0.06 eV per atom and volumes by 1.7% on average."}, "notes": ["A learned potential took the relaxation's first steps, and DFT finished it. No distortion of lower symmetry was looked for, except any that an order of spins or orbitals brings, so the crystal may be unstable against one.", "The values with spin–orbit coupling rest on a further run, with no atom moved. All the others leave it out.", "The hull is built from a list of measured and predicted phases of these elements, in the same method. Most of those were relaxed by a learned potential and then loosely by DFT, which in a few left the potential's cell as it was.", "Our list of phases has no other structure of this formula, so none was compared.", "Nearly all the compounds of Fr from which the hull is built are copies of like elements' compounds, so a missing competing phase is likelier than usual.", "Francium has no stable isotope, so this crystal is radioactive.", "The gap of a halide in r²SCAN+rVV10 is typically 25 to 35% too narrow, by our tests."], "values": {"formation_energy_eV_per_atom": -2.081, "energy_above_hull_meV_per_atom": 0, "band_gap_eV": 2.67, "gap_is_direct": false, "least_direct_gap_eV": 3.66, "density_g_per_cm3": 6.4, "volume_Å3_per_atom": 28.02, "magnetic_order": "none", "formation_energy_with_spin_orbit_eV_per_atom": -2.075, "band_gap_with_spin_orbit_eV": 2.61, "least_direct_gap_with_spin_orbit_eV": 3.44, "dimensions_of_bonding": 3, "is_polar": false, "nearest_neighbours_Å": {"Hg–F": 2.47, "Hg–Cl": 2.48, "Fr–F": 3.16}, "neighbours": {"Fr": "4 F at 3.16 Å and 5 Cl (4 at 3.53 and 1 at 3.58 Å)", "Hg": "4 F at 2.47 Å and 2 Cl at 2.48 Å", "Cl": "1 Hg at 2.48 Å and 5 Fr (4 at 3.53 and 1 at 3.58 Å)", "F": "2 Hg at 2.47 Å (180° apart) and 4 Fr at 3.16 Å"}, "shortest_distances_of_other_pairs_Å": {"Fr–Fr": 3.93}, "lowest_mixture_of_other_formulas": [{"formula": "Fr2HgCl4", "space_group": "I4/mmm", "share_of_atoms": 0.5, "formation_energy_eV_per_atom": -1.709, "structure_is_by_analogy": true}, {"formula": "Fr2HgF4", "space_group": "I4/mmm", "share_of_atoms": 0.5, "formation_energy_eV_per_atom": -2.416, "structure_is_by_analogy": true}], "energy_above_that_mixture_meV_per_atom": -18}, "structure": {"cell": {"a": 4.946, "c": 16.038}, "sites": [["Fr", "4e", 0, 0, 0.3775], ["Hg", "2a", 0, 0, 0], ["Cl", "4e", 0, 0, 0.1546], ["F", "4c", 0, 0.5, 0]], "relaxed_in": "r²SCAN+rVV10", "before_relaxation": {"source": "a guess, made by putting other elements into another crystal's structure, with its cell estimated from like compounds, by learned potentials and a fit to DFT's volumes", "space_group": "I4/mmm", "cell": {"a": 4.996, "c": 16.387}, "sites": [["Fr", "4e", 0, 0, 0.3787], ["Hg", "2a", 0, 0, 0], ["Cl", "4e", 0, 0, 0.1563], ["F", "4c", 0, 0.5, 0]]}}, "notes_on_the_results": {"notes": ["Through its 2 Cl and 4 F, Hg shares corners with 4 Hg (Hg–F–Hg 180°). That count leaves out Fr.", "The formation energy is relative to bcc Fr (a calculated form, as the solid has never been made), solid Hg, Cl₂ molecules and F₂ molecules.", "The relaxed crystal is itself among the listed phases, one built by analogy with a form of Cs₂HgCl₂F₂.", "No moments survive from a start with parallel spins.", "The band gap is indirect, from the zone-boundary point k = (0.5, 0.5, 0.5) to Γ. The least direct gap lies at Γ. Here k is in the reciprocal axes of the conventional cell."]}, "run_times": {"relaxation_and_ground_state": ["The learned potential PET-MAD, first guess at the structure, which DFT may not use (7 atoms): 9 s on 4 vCPUs (AMD EPYC).", "r²SCAN+rVV10 single point, 3 runs (7 atoms): from 12 s (32 k-points) to 19 s (75 k-points, spin-polarised) on 4 vCPUs (AMD EPYC), summing to 45 s.", "r²SCAN+rVV10 relaxation (7 atoms, 75 k-points, 6 steps): 85 s on 4 vCPUs (Intel Xeon).", "r²SCAN+rVV10 single point with band energies, 2 runs (7 atoms, 75 k-points): 12 s (bands at 7 k-points) and 17 s (bands at 39 k-points) on 4 vCPUs (AMD EPYC).", "r²SCAN+rVV10+SOC single point with band energies (7 atoms, 32 k-points, bands at 10 k-points): 47 s on 4 vCPUs (AMD EPYC).", "Together these used 14 vCPU-minutes."]}}